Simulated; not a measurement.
{"formula": "FrCr3S5", "space_group": "C2/m", "property": "magnetic ground state among collinear orders", "method": {"name": "r²SCAN", "program": "dft", "known_error": "On insulators without a U in our tests, it told rightly whether a magnet has a net moment or is an antiferromagnet in 124 of 135, missed measured ordered moments by 0.4 μB on average, and gave an order to 9 of 22 that really have none."}, "notes": ["The moments are spins alone, and a site's is that within a sphere whose radius is about 0.4 of its atom's shortest bond.", "A label such as Cr1 counts that element's sites, in the structure's order.", "The values with spin–orbit coupling rest on a further run, with no atom moved and the spins started along c. All the others leave it out.", "Nearly all the compounds of Fr from which the hull is built are copies of like elements' compounds, so a missing competing phase is likelier than usual."], "caution": "Some of these results are doubtful; see the notes after them.", "structure": {"cell": {"a": 20.104, "b": 3.578, "c": 12.267, "beta": 122.93}, "sites": [["Fr", "4i", 0.2463, 0, 0.3423], ["Cr", "2a", 0, 0, 0], ["Cr", "2c", 0, 0, 0.5], ["Cr", "4i", 0.336, 0, 0.109], ["Cr", "4i", 0.4919, 0, 0.7385], ["S", "4i", 0.0795, 0, 0.9009], ["S", "4i", 0.0813, 0, 0.4071], ["S", "4i", 0.2396, 0, 0.884], ["S", "4i", 0.426, 0, 0.8502], ["S", "4i", 0.4257, 0, 0.349]], "relaxed_in": "r²SCAN", "starting_structure": "a guess, made by putting other elements into another crystal's structure, with its cell estimated from like compounds, by learned potentials and a fit to DFT's volumes"}, "values": {"magnetic_order": "ferrimagnetic", "kind_of_order_is_decided_in_this_method": true, "net_moment_μB_per_formula_unit": 3.0, "magnetisation_T": 0.19, "site_moments_μB": {"Cr1": 2.79, "Cr2": 2.78, "Cr3": -2.72, "Cr4": 2.73, "S1": -0.03, "S2": -0.09, "S3": 0.1, "S4": -0.05, "S5": -0.04}, "with_spin_orbit": {"sizes_of_spin_moments_μB": {"Cr": 2.74}, "net_spin_moment_μB_per_formula_unit": 3.0}, "without_it_on_the_same_k_points": {"sizes_of_spin_moments_μB": {"Cr": 2.75}, "net_spin_moment_μB_per_formula_unit": 3.0}, "list_of_orders": [{"order": "the ground state's order (spins opposed in all of the Cr3–Cr4 pairs at 3.00 Å, none of the Cr2–Cr4 pairs at 3.50 Å, none of the Cr1–Cr4 pairs at 3.60 Å, all of the Cr2–Cr3 pairs at 4.48 Å, all of the Cr1–Cr3 pairs at 4.55 Å and all of the Cr3–Cr4 pairs at 4.67 Å)", "energy_meV_per_magnetic_atom": -7.8}, {"order": "spins opposed in all of the Cr3–Cr4 pairs at 3.00 Å, all of the Cr2–Cr4 pairs at 3.50 Å, none of the Cr1–Cr4 pairs at 3.60 Å, none of the Cr2–Cr3 pairs at 4.48 Å, all of the Cr1–Cr3 pairs at 4.55 Å and all of the Cr3–Cr4 pairs at 4.67 Å", "energy_meV_per_magnetic_atom": -2.5}, {"order": "parallel spins", "energy_meV_per_magnetic_atom": 0}]}, "ground_state": {"method": "r²SCAN", "program": "dft", "energy_above_hull_meV_per_atom": 0}, "notes_on_the_results": {"notes": ["By their coarse meshes of k-points, the list's energies can be several meV off.", "Spins are opposed in all of the Cr3–Cr4 pairs at 2.90 Å and in none of the Cr3–Cr3 pairs at 3.50 Å.", "This is the lowest state found from 37 collinear starts. The list's distances and energies, per Cr, are from rougher runs with fewer k-points, on the structure relaxed from parallel spins. With the two compared states relaxed and with the full k-points, this state lies 13.9 meV per Cr below parallel spins. The list leaves out further states, from +0.1 up.", "Without a U, the gap in r²SCAN of a compound with moments on an open d shell can be several times too narrow."]}}